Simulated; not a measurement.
{"material": "P6₃/mmc Tc(10-11) on Pnma YF₃(010)", "family": "metals on semiconductors and insulators", "design": {"substrate": "YF3", "film": "Tc", "fit": 1}, "method": "One abrupt interface between two stoichiometric slabs in vacuum, at 0 K, with the film strained to the substrate. Indices are on the axes of each space group's standard setting. Each crystal was relaxed beforehand in r²SCAN+rVV10 in VASP. The learned potential PET-MAD ranked its faces and endings, and with D3 chose the arrangement, and but for magnetic metals and some other magnets set the film's thinning and inner displacements and each slab's far face, which DFT holds as they are. r²SCAN+rVV10 in our DFT code (PAW, 480 eV, dipole correction) relaxed up to 6 Å on each side of the interface, and the same atoms of each slab alone, for up to three pairs of endings. The values are those of the pair with the highest work of separation less the cost of its two cuts, which is the potential's less what the bare slabs gain in DFT. Band edges are those of the unstrained bulk crystals in HSE06, plus any spin–orbit shift from r²SCAN in VASP, lined up by the atoms' potentials in each slab's middle, and followed to the interface along any field there.", "check_against_measurements": {"summary": "The barriers were compared with published measurements on 249 pairs, whatever face was measured and with a pair's two barriers related by its measured gap, and were 0.45 eV off for electrons and 0.53 for holes (root mean square), with the largest misses on wide gaps. Their differences between two substrates under one metal beat predicting none, though for electrons only narrowly without the gaps of over 5 eV, but those between two metals on one substrate didn't: they were 0.44 eV off against 0.38, though 70% of those measured at 0.2 eV or more had the right sign. The works were compared with those of 62 pairs, mostly from liquid drops on ceramics or glass and then raised by 28% (the median by which the solid metals' calculated surface energies exceed their liquids' measured surface tensions), and were 0.76 J/m² too high on average, most of all on nitrides, SiC and diamond, and their differences were worse than predicting none (1.04 against 0.54 J/m²). The dipole is unchecked. Where two metals' barriers were calculated to differ by 0.65 eV or more, the measured difference was typically a third of that, so a ranking of metals is the calculation's, and may not hold in real contacts. The 25 electron barriers that were calculated at 0.6 eV or less, with 1.5 eV or more for holes, were 0.5 eV too low on average. About a fifth of the library was added after this comparison: most of its magnets, ordered alloys and semimetals, every crystal of over 24 atoms, and those with Pr, Nd or a noble gas. Eleven electron barriers with those metals, seven of them Cr's, were then 0.77 eV off, or 0.43 without Cr on BN, which was 2.2 eV too low. Three more were stopped unfinished.", "properties": {"electron barrier": {"bar": "missed, with an error in a change of substrate of 0.63 eV, against a bar of 0.40 and 1.31 for predicting no change", "least_change_taken_as_resolved": "0.65 eV"}, "hole barrier": {"bar": "missed, with an error in a change of substrate of 0.80 eV, against a bar of 0.40 and 1.71 for predicting no change", "least_change_taken_as_resolved": "0.8 eV"}}, "failed": {"a barrier's change between two metals on one substrate": "an error of 0.44 eV, against a bar of 0.40 and 0.38 for predicting no change", "work of separation": "an error in a change of 1.04 J/m², against a bar of 0.45 and 0.54 for predicting no change"}}, "known_limit": "Against measurements of liquid metals on crystals with a gap, this method's works of separation did worse than predicting no change. They are those of ideal, clean faces, and can be many times the measured ones, above all on diamond, SiC and nitrides.", "warnings": ["Nothing tests how far the two crystals would react in time, or whether this interface could be grown. Other faces, endings or oxygen contents can give very different values."], "substrate": {"formula": "YF3", "space_group": "Pnma", "lattice_lengths_A": [6.37, 6.835, 4.34], "face": "(010)", "cells_in_the_ending": 1, "outer_planes_before_relaxing": "F₂, Y₂F₂ at 1.3 Å, F₂ at 2.6 Å", "on_the_relaxed_bare_face": "each element's outermost atom lies at a depth of 0.0 Å for F and 1.3 Å for Y", "hse06_gap_eV": 10.31, "r2scan_rvv10_gap_without_spin_orbit_coupling_eV": 8.72, "spin_orbit_coupling_included": true, "bare_ionisation_energy_eV": 10.79, "bare_electron_affinity_eV": 0.48}, "film": {"formula": "Tc", "space_group": "P6_3/mmc", "lattice_lengths_A": [2.733, 2.733, 4.377], "face": "(10-11)", "cells_in_the_ending": 1, "outer_planes_before_relaxing": "Tc, Tc at 0.3 Å, Tc at 2.1 Å, Tc at 2.4 Å", "note": "The lattice lengths are the unstrained crystal's, and the bare levels the strained film's.", "bare_work_function_eV": 4.93}, "fit": "4 cells of Tc(10-11) on 2 of YF₃(010), with [01-1-1] along [100], in 55.3 Å² and 144 atoms; the film is strained by +4.5% and −2.7% in the plane and −0.2% along its normal", "values": {"electron_barrier_eV": 3.43, "hole_barrier_eV": 6.88, "work_of_separation_J_per_m2": 0.71, "shortest_distance_across_A": 2.21, "interface_dipole_eV": 1.02}, "standard_errors": {}, "definitions": {"electron_barrier_eV": "The substrate's conduction edge less the Fermi level.", "hole_barrier_eV": "The Fermi level less the substrate's valence edge.", "work_of_separation_J_per_m2": "The energy to part the interface into two relaxed slabs, with the film still strained.", "shortest_distance_across_A": "The shortest distance between an atom of the substrate and one of the film.", "interface_dipole_eV": "How far joining raises the film's levels against the substrate's, from where a common vacuum level puts them."}, "search": ["the learned potential PET-MAD, with D3's dispersion, relaxed 32 placings, and has a work of separation of 0.98 J/m² for this one", "YF₃ ends, before relaxing and in one cell of its face, in F₂, Y₂F₂ at 1.3 Å, F₂ at 2.6 Å", "Tc ends, before relaxing and in one cell of its face, in Tc, Tc at 0.3 Å, Tc at 2.1 Å, Tc at 2.4 Å"], "other_endings": [], "bonding": "shortest distance across 2.21 Å (Tc–F, the film's atom first); contacts within 1.17 times their covalent radii and 0.7 Å of both atoms' shortest: Tc–F 7.2 per nm² at 2.21–2.37 Å, Tc–Y 3.6 per nm² at 3.90–3.93 Å", "structure": {"cell_A": [[0.0, 6.37, 0.0], [-8.679, 0.0, 0.0], [0.0, 0.0, 46.08]], "symbols": "F F Y Y F F F F F F Y Y F F F F F F Y Y F F F F F F Y Y F F F F F F Y Y F F F F F F Y Y F F F F F F Y Y F F F F F F Y Y F F F F F F Y Y F F F F F F Y Y F F F F F F Y Y F F F F F F Y Y F F F F Tc Tc Tc Tc Tc Tc Tc Tc Tc Tc Tc Tc Tc Tc Tc Tc Tc Tc Tc Tc Tc Tc Tc Tc Tc Tc Tc Tc Tc Tc Tc Tc Tc Tc Tc Tc Tc Tc Tc Tc Tc Tc Tc Tc Tc Tc Tc Tc", "substrate_atoms": 96, "positions_from_the_learned_potential_A": [[-1.57, 4.19, 6.93], [-0.6, 1.01, 6.93], [-0.34, 5.56, 8.19], [-1.83, 2.38, 8.19], [-3.89, 3.32, 8.15], [-2.61, 0.13, 8.15], [-0.55, 1.05, 9.51], [-1.62, 4.24, 9.51], [-3.82, 5.33, 10.35], [-2.69, 2.14, 10.35], [-4.07, 0.84, 11.64], [-2.45, 4.02, 11.64], [-0.37, 3.05, 11.65], [-1.8, 6.23, 11.65], [-2.68, 2.13, 12.93], [-3.83, 5.31, 12.93], [-1.66, 4.24, 13.79], [-0.51, 1.06, 13.79], [-0.27, 5.54, 15.07], [-1.9, 2.35, 15.07], [-3.97, 3.32, 15.07], [-2.54, 0.13, 15.07], [-0.51, 1.06, 16.34], [-1.66, 4.24, 16.34], [-3.83, 5.31, 17.21], [-2.68, 2.13, 17.21], [-4.07, 0.83, 18.48], [-2.44, 4.02, 18.48], [-0.37, 3.05, 18.48], [-1.8, 6.24, 18.48], [-2.68, 2.13, 19.76], [-3.83, 5.31, 19.76], [-1.66, 4.24, 20.62], [-0.51, 1.06, 20.62], [-0.27, 5.53, 21.88], [-1.91, 2.35, 21.88], [-3.98, 3.31, 21.91], [-2.54, 0.13, 21.93], [-0.52, 1.06, 23.21], [-1.66, 4.24, 23.21], [-3.83, 5.3, 24.08], [-2.74, 2.15, 24.03], [-4.08, 0.82, 25.33], [-2.43, 4.02, 25.33], [-0.39, 3.08, 25.34], [-1.75, 6.2, 25.38], [-2.58, 2.06, 26.44], [-3.79, 5.34, 26.59], [-5.91, 4.19, 6.93], [-4.94, 1.01, 6.93], [-4.68, 5.56, 8.19], [-6.17, 2.38, 8.19], [-8.23, 3.32, 8.15], [-6.95, 0.13, 8.15], [-4.89, 1.05, 9.51], [-5.96, 4.24, 9.51], [-8.16, 5.33, 10.35], [-7.03, 2.14, 10.35], [-8.41, 0.84, 11.64], [-6.79, 4.02, 11.64], [-4.71, 3.05, 11.65], [-6.14, 6.23, 11.65], [-7.02, 2.13, 12.93], [-8.17, 5.31, 12.93], [-6.0, 4.24, 13.79], [-4.85, 1.06, 13.79], [-4.61, 5.54, 15.07], [-6.24, 2.35, 15.07], [-8.31, 3.32, 15.07], [-6.88, 0.13, 15.07], [-4.85, 1.06, 16.34], [-6.0, 4.24, 16.34], [-8.17, 5.31, 17.21], [-7.02, 2.13, 17.21], [-8.41, 0.83, 18.48], [-6.78, 4.02, 18.48], [-4.71, 3.05, 18.48], [-6.14, 6.24, 18.48], [-7.02, 2.13, 19.76], [-8.17, 5.31, 19.76], [-6.0, 4.24, 20.62], [-4.85, 1.06, 20.62], [-4.6, 5.52, 21.87], [-6.25, 2.33, 21.87], [-8.31, 3.31, 21.93], [-6.87, 0.12, 21.92], [-4.86, 1.03, 23.21], [-5.98, 4.21, 23.2], [-8.13, 5.34, 24.04], [-7.01, 2.11, 24.07], [-8.42, 0.84, 25.32], [-6.78, 4.01, 25.3], [-4.74, 3.04, 25.49], [-6.11, 6.26, 25.42], [-7.15, 2.17, 26.61], [-8.11, 5.3, 26.54], [-6.99, 2.97, 39.15], [-6.83, 5.76, 38.91], [-4.68, 6.12, 37.14], [-6.44, 4.01, 36.9], [-6.54, 6.0, 35.08], [-8.26, 3.9, 34.75], [-6.23, 4.29, 33.02], [-5.75, 0.59, 32.67], [-7.97, 4.2, 30.82], [-5.44, 5.26, 30.6], [-5.4, 0.93, 28.91], [-7.26, 5.25, 28.57], [-0.48, 4.56, 39.15], [-0.32, 0.98, 38.91], [-6.85, 1.35, 37.14], [-8.61, 5.61, 36.9], [-0.03, 1.22, 35.08], [-1.75, 5.49, 34.75], [-8.38, 5.89, 33.01], [-7.93, 2.19, 32.69], [-1.59, 5.72, 30.97], [-7.61, 0.47, 30.59], [-7.75, 2.38, 28.76], [-0.89, 0.3, 28.76], [-2.65, 6.15, 39.15], [-2.49, 2.57, 38.91], [-0.34, 2.94, 37.14], [-2.1, 0.83, 36.9], [-2.2, 2.81, 35.08], [-3.92, 0.71, 34.75], [-1.89, 1.1, 33.03], [-1.4, 3.77, 32.69], [-3.66, 0.99, 30.81], [-1.09, 2.09, 30.62], [-1.1, 4.1, 28.93], [-2.85, 2.08, 28.57], [-4.82, 1.38, 39.15], [-4.66, 4.17, 38.91], [-2.51, 4.53, 37.14], [-4.27, 2.42, 36.9], [-4.37, 4.4, 35.08], [-6.09, 2.3, 34.75], [-4.05, 2.7, 33.0], [-3.6, 5.38, 32.7], [-5.9, 2.57, 30.91], [-3.29, 3.65, 30.58], [-3.39, 5.57, 28.76], [-5.2, 3.49, 28.68]], "relaxed_positions_A": [[-1.57, 4.19, 6.93], [-0.6, 1.01, 6.93], [-0.34, 5.56, 8.19], [-1.83, 2.38, 8.19], [-3.89, 3.32, 8.15], [-2.61, 0.13, 8.15], [-0.55, 1.05, 9.51], [-1.62, 4.24, 9.51], [-3.82, 5.33, 10.35], [-2.69, 2.14, 10.35], [-4.07, 0.84, 11.64], [-2.45, 4.02, 11.64], [-0.37, 3.05, 11.65], [-1.8, 6.23, 11.65], [-2.68, 2.13, 12.93], [-3.83, 5.31, 12.93], [-1.66, 4.24, 13.79], [-0.51, 1.06, 13.79], [-0.27, 5.54, 15.07], [-1.9, 2.35, 15.07], [-3.97, 3.32, 15.07], [-2.54, 0.13, 15.07], [-0.51, 1.06, 16.34], [-1.66, 4.24, 16.34], [-3.83, 5.31, 17.21], [-2.68, 2.13, 17.21], [-4.07, 0.83, 18.48], [-2.44, 4.02, 18.48], [-0.37, 3.05, 18.48], [-1.8, 6.24, 18.48], [-2.68, 2.13, 19.76], [-3.83, 5.31, 19.76], [-1.66, 4.24, 20.62], [-0.51, 1.06, 20.62], [-0.28, 5.54, 21.9], [-1.9, 2.36, 21.9], [-3.97, 3.32, 21.88], [-2.54, 0.14, 21.89], [-0.52, 1.06, 23.19], [-1.66, 4.25, 23.18], [-3.82, 5.31, 24.05], [-2.74, 2.14, 24.0], [-4.07, 0.82, 25.34], [-2.45, 4.01, 25.33], [-0.41, 3.07, 25.26], [-1.74, 6.21, 25.34], [-2.61, 2.08, 26.45], [-3.78, 5.33, 26.58], [-5.91, 4.19, 6.93], [-4.94, 1.01, 6.93], [-4.68, 5.56, 8.19], [-6.17, 2.38, 8.19], [-8.23, 3.32, 8.15], [-6.95, 0.13, 8.15], [-4.89, 1.05, 9.51], [-5.96, 4.24, 9.51], [-8.16, 5.33, 10.35], [-7.03, 2.14, 10.35], [-8.41, 0.84, 11.64], [-6.79, 4.02, 11.64], [-4.71, 3.05, 11.65], [-6.14, 6.23, 11.65], [-7.02, 2.13, 12.93], [-8.17, 5.31, 12.93], [-6.0, 4.24, 13.79], [-4.85, 1.06, 13.79], [-4.61, 5.54, 15.07], [-6.24, 2.35, 15.07], [-8.31, 3.32, 15.07], [-6.88, 0.13, 15.07], [-4.85, 1.06, 16.34], [-6.0, 4.24, 16.34], [-8.17, 5.31, 17.21], [-7.02, 2.13, 17.21], [-8.41, 0.83, 18.48], [-6.78, 4.02, 18.48], [-4.71, 3.05, 18.48], [-6.14, 6.24, 18.48], [-7.02, 2.13, 19.76], [-8.17, 5.31, 19.76], [-6.0, 4.24, 20.62], [-4.85, 1.06, 20.62], [-4.61, 5.54, 21.9], [-6.23, 2.35, 21.9], [-8.3, 3.32, 21.9], [-6.88, 0.14, 21.88], [-4.86, 1.04, 23.19], [-5.98, 4.23, 23.19], [-8.13, 5.33, 24.02], [-7.02, 2.12, 24.05], [-8.4, 0.83, 25.33], [-6.79, 4.0, 25.32], [-4.74, 3.04, 25.39], [-6.11, 6.26, 25.35], [-7.19, 2.18, 26.61], [-8.1, 5.29, 26.53], [-7.03, 2.87, 39.23], [-6.87, 5.66, 38.99], [-4.72, 6.02, 37.22], [-6.48, 3.91, 36.98], [-6.58, 5.9, 35.16], [-8.3, 3.79, 34.83], [-6.18, 4.21, 33.06], [-5.88, 0.44, 32.77], [-7.98, 4.1, 30.89], [-5.44, 5.2, 30.67], [-5.44, 0.81, 28.98], [-7.35, 5.28, 28.66], [-0.52, 4.46, 39.23], [-0.36, 0.88, 38.99], [-6.89, 1.24, 37.22], [-8.65, 5.51, 36.98], [-0.07, 1.12, 35.16], [-1.79, 5.39, 34.83], [-8.38, 5.76, 33.1], [-8.02, 2.09, 32.79], [-1.53, 5.65, 31.08], [-7.68, 0.34, 30.73], [-7.81, 2.19, 28.9], [-1.06, 0.18, 28.87], [-2.69, 6.05, 39.23], [-2.53, 2.47, 38.99], [-0.38, 2.84, 37.22], [-2.14, 0.73, 36.98], [-2.24, 2.71, 35.16], [-3.96, 0.61, 34.83], [-1.84, 1.03, 33.08], [-1.53, 3.63, 32.78], [-3.67, 0.88, 30.86], [-1.08, 2.03, 30.68], [-1.15, 4.02, 29.03], [-2.95, 2.13, 28.64], [-4.86, 1.27, 39.23], [-4.7, 4.06, 38.99], [-2.55, 4.43, 37.22], [-4.31, 2.32, 36.98], [-4.41, 4.3, 35.16], [-6.13, 2.2, 34.83], [-4.05, 2.57, 33.09], [-3.67, 5.29, 32.78], [-5.87, 2.47, 31.0], [-3.36, 3.51, 30.72], [-3.48, 5.33, 28.83], [-5.31, 3.33, 28.8]], "largest_force_eV_per_A": 0.055}, "run_times": ["structure search with the learned potential PET-MAD and D3 (144 atoms): 282 s on 16 vCPUs (AMD EPYC).", "r²SCAN+rVV10 potentials and edges of a bulk crystal in our DFT code (16 atoms): 5 s on 16 vCPUs (AMD EPYC).", "HSE06 band edges of a bulk crystal in our DFT code (16 atoms): 9 s on 16 vCPUs (Intel Xeon).", "r²SCAN+rVV10 relaxation of a slab in our DFT code, 3 runs (48 to 144 atoms): 122 to 1,328 s each on 16 vCPUs (Intel Xeon).", "r²SCAN+rVV10 single point of a slab in our DFT code, 3 runs (48 to 144 atoms): 91 to 377 s each on 16 vCPUs (Intel Xeon)."]}